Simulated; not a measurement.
{"formula": "La3AuGa3Ge2", "space_group": "P-62m", "property": "orbital make-up of the electronic states", "method": {"name": "r²SCAN, with Löwdin's projections of the states", "program": "our DFT code", "known_error": "In our tests on 61 crystals, our DFT code and VASP agreed within 0.05 eV on a centre and 1 point on a share nine times in ten, but another choice of orbitals often changes a share by 10 to 60% of itself, and typically moves a centre by 0.1 eV, or by 0.3 for an early metal's d and 0.7 for a metal's p."}, "notes": ["Our DFT code projects the states on free atoms' orbitals, made orthogonal by Löwdin's method, and our own script averages over energy, so counts and shares are approximate.", "A shell's centre is the mean energy of the middle 80% of its filled states, over all its element's atoms, and its marks are the means around their 10% and 90% points. Its count includes its share of the bonds, so a formally empty shell has one too.", "Energies are from the Fermi level, and states are counted down to −12 eV, or −17 for La 5d, Ga 4s, Ga 4p, Ge 4s and Ge 4p. A shell may have gaps between its marks, so its centre is a mean and needn't be a level. Weight in a distant band can pull a mark far out, and the centre too.", "Densities of states are of both spins, and are converged to about 5%, except beside narrow peaks and in dips. Those at the Fermi level are averaged over about 0.1 eV, so beside a steep edge they take in its tail.", "The rest of the states lies in shells that aren't named, such as most elements' outer s, or in no orbital, as between the atoms. Most metals' empty p shells aren't projected on, so their neighbours' counts and shares take in part of that weight.", "The d shell of La is wide enough to take in part of the neighbours' states, so its weight in the filled states and at the Fermi level can be too high.", "The f shell of La is empty in the free atom, so its count is mixed in from other states, and its weight in the filled states and at the Fermi level depends much on the projection.", "These states are calculated without spin–orbit coupling, which would split Au 5d."], "structure": {"cell": {"a": 7.397, "c": 4.418}, "sites": [["La", "3f", 0.4111, 0, 0], ["Au", "1a", 0, 0, 0], ["Ga", "3g", 0.7685, 0, 0.5], ["Ge", "2d", "1/3", "2/3", 0.5]], "relaxed_in": "r²SCAN", "starting_structure": "a guess, made by putting other elements into a known structure and scaling its cell"}, "values": {"filled_shells": {"La 5d": {"electrons_per_atom": 2.2, "centre_eV": -2.54, "lower_mark_eV": -7.5, "upper_mark_eV": -0.3}, "La 4f": {"electrons_per_atom": 0.2, "centre_eV": -1.89, "lower_mark_eV": -5.6, "upper_mark_eV": -0.2}, "Au 5d": {"electrons_per_atom": 9.4, "centre_eV": -5.43, "lower_mark_eV": -6.5, "upper_mark_eV": -4.3}, "Ga 4s": {"electrons_per_atom": 1.2, "centre_eV": -6.24, "lower_mark_eV": -9.1, "upper_mark_eV": -1.9}, "Ga 4p": {"electrons_per_atom": 2.0, "centre_eV": -3.07, "lower_mark_eV": -7.7, "upper_mark_eV": -0.7}, "Ge 4s": {"electrons_per_atom": 1.3, "centre_eV": -8.37, "lower_mark_eV": -9.3, "upper_mark_eV": -4.7}, "Ge 4p": {"electrons_per_atom": 2.7, "centre_eV": -2.36, "lower_mark_eV": -5.1, "upper_mark_eV": -1.1}}, "states_at_the_fermi_level_per_eV_per_atom": 0.49, "mean_states_per_eV_per_atom_in_ranges_from_the_fermi_level": {"−1.5 to 0 eV": 0.47, "−0.3 to 0 eV": 0.49, "0 to 0.3 eV": 0.4, "0 to 1.5 eV": 0.68}, "shares_at_the_fermi_level_percent": {"La 5d": 43, "Ga 4p": 20, "Ge 4p": 13, "Ga 4s": 6, "La 4f": 6, "Au 5d": 5, "Ge 4s": 2, "the rest": 4}, "states_at_the_fermi_level_per_eV_per_atom_of_its_element": {"La 5d": 0.64, "La 4f": 0.086, "Au 5d": 0.21, "Ga 4s": 0.095, "Ga 4p": 0.3, "Ge 4s": 0.035, "Ge 4p": 0.29}}, "ground_state": {"method": "r²SCAN", "program": "our DFT code", "energy_above_hull_meV_per_atom": 147, "magnetic_order": "none"}, "notes_on_the_results": {"notes": ["Within 1.5 eV of the Fermi level the density of states, per eV and atom and averaged over about 0.1 eV, is highest (1.05) at +0.95 eV. Within 1.5 eV of the Fermi level it is lowest (0.20) at −0.75 eV."]}, "run_times": {"this_property": ["Our DFT code, r²SCAN single point with density of states (9 atoms, 288 k-points, 1,500-point k-mesh for the density of states): 23 s on 16 vCPUs (AMD EPYC)."]}}